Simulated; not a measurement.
{"property": "local vibrational modes of a defect", "host": "4H-SiC", "formula": "SiC", "defect": "Mg on a site of Si paired with an interstitial H", "symbol": "Mg_Si–H_i", "charge": "0", "space_group_of_the_host": "P6_3mc", "series": ["Local modes of an interstitial H paired with another defect, in 4H-SiC", "Local modes of Mg_Si–H_i in 4H-SiC, by charge", "Local modes of Mg_Si–H_i(0) across hosts"], "method": "Every value is calculated by DFT, and not measured, in the plane-wave PAW program VASP 6.6.1, and is in the meta-GGA r²SCAN unless it's under another method's name. The cell has 160 sites, on the lattice of r²SCAN in our DFT code, with one mean-value k-point, a cutoff of 500 eV and the PAW files C_GW_new, H_GW, Mg and Si. Each run began with a rough one in PBEsol. The form and spin that it starts from were the lowest at this charge in HSE06, in a search of many sites, shapes and spins in our DFT code, on an earlier build, in which this charge is stable for some Fermi levels. That leaves out states whose carrier spreads into the host's bands. Such a search misses a lower form in about 4% of cases. r²SCAN relaxed that start, and moved the light atom (H#1) by ±0.02 Å along three axes. The other force constants began as the perfect supercell's in r²SCAN, with guessed springs for new bonds. Those that a local mode needs were then calculated, by further moves along it, until at least 95% of it lay along calculated moves. That analysis is by our own code. To compare methods, r²SCAN, the screened hybrid HSE06 and the GGAs PBEsol and RPBE were each set to relax the defect in a cell of 96 sites with one k-point, and to move it there along the highest of those modes, up to three (only the highest of a degenerate set), allowing for a small change in their shape. All keep that one lattice. Each method's own would change its values. A stretch's anharmonic levels solve Schrödinger's equation on r²SCAN's curve along that mode alone. That leaves out its coupling to bends, rotation and the neighbours' own motion, which matters most for H between two atoms or in a strong hydrogen bond. There is no dispersion term, spin–orbit coupling, temperature or zero-point expansion of the lattice.", "lab_check": "For modes of H, r²SCAN passed a check against 43 measured lines, mostly stretches, in Si, Ge, III–V and II–VI compounds and oxides. Taking the anharmonic fundamental where one is given, it was 3.3% off on average and 12% at worst, and its changes between defects in one host were 15% off, with the right sign in all 61 that were over 3%. Ten of those stretches have only a harmonic value, which was 5% too high on average. With the same anharmonic shifts, HSE06 was about 4% off (mostly too high), PBEsol 6% (mostly too low) and RPBE 3%. Over both H and heavier atoms, 45 isotope shifts were 4.6% off. Most of the measured lines were read in abstracts, reviews and tables, and no mode in a gap of the host's bands was among them.", "known_error": "Most defects' modes in such crystals differ by under 3% between this cell and a smaller one. But among those for which the smaller was given up, as here, they differed by up to 15%, and no cell larger than this one was tried. Harder PAW files at 950 eV changed 115 defects' modes by 0.5% on average and 7% at most. Moving every atom changed three defects' by at most 0.2%. A mode near a band's edge can count as local in one cell and not in another, and one can be missed if it's weakly localised, above all in a gap, or if it lies mostly on a displaced neighbour. Under 1,000 cm⁻¹ HSE06's values, which come from its forces, are now and then rough. ", "definitions": "A local mode here lies outside the perfect crystal's phonon bands (over 1% above their top, or in a gap and 2.5% clear of them), and has at least 30% of its kinetic energy on the light atoms and their neighbours. The defect's other atoms may have modes of their own, which are given apart, and only where they were calculated and lie over 2% above the bands. The point group is that of the atoms within about 3 Å of the defect, to 0.05 Å. Modes that it makes degenerate are given as one, at their mean, since the cell's shape and its k-points can split them, and can lower the point group too. Wavenumbers are harmonic unless they're called anharmonic, and are for each element's commonest isotope. Whether a mode shows in infrared absorption or Raman scattering isn't calculated. A light atom's force constants and own wavenumbers are with every other atom held, along its three principal axes, and aren't lines of a spectrum. Its quartiles are those of the wavenumbers among which its kinetic energy along that axis is shared once all atoms move. Inside the host's bands these are rough, since they rest mostly on the perfect crystal's force constants, and are no sharp lines. A small v is a vacancy.", "notes": ["In r²SCAN an empty level lies only 0.25 eV above a filled one of the same spin, which can soften its modes too much.", "A smaller cell, of 96 sites, was tried first and given up. A light atom's bond came out 0.5% off the search's.", "PBEsol has no values, as by our test it relaxed to another structure, or put the unpaired electrons elsewhere.", "RPBE has no value for a mode that may mix strongly with others in that method, or that it found unstable."], "structure_in_r²SCAN": {"shape": "One Mg lies 0.52 Å from a 4-fold site of Si, with 1 H at 1.74 Å and 5 C at 2.00 to 2.59 Å. One H lies between the sites, with 1 C at 1.08 Å. Those two atoms are 1.74 Å apart.", "point_group": "C1, but within 0.15 Å of Cs", "atoms_Å": {"H#1": "0.000 0.000 0.000", "C#2": "0.426 -0.243 0.964", "Mg#3": "0.546 -0.302 -1.622", "C#4": "-1.239 0.707 -1.798", "C#5": "2.242 0.744 -1.824", "C#6": "0.473 -2.337 -1.835"}, "largest_force_left_eV/Å": 0.007}, "electrons_in_r²SCAN": {"net_spin_μB": 1, "moments_in_the_atoms'_spheres_μB": {"C#4": 0.07, "C#6": 0.23}, "least_gap_within_one_spin_at_the_k_point_eV": 0.25, "energies_of_other_net_spins_above_it_unrelaxed_with_96_sites_and_one_k_point_eV": {"3 μB": 2.98}}, "top_of_the_host's_phonon_bands_in_r²SCAN": "956 cm⁻¹, from the force constants of a perfect cell of 160 sites. Those lack the long-range field of the longest longitudinal optical waves, which may lie higher, or in a gap. Without that field a gap among the optical bands can also close, and a mode in it then isn't listed.", "local_modes": [{"r²SCAN_wavenumber_cm⁻¹": 3200, "degeneracy": 1, "lies": "235% above the host's phonon bands", "motion": "It mainly stretches C#2–H#1.", "shares_of_its_kinetic_energy": {"H#1": 0.94, "C#2": 0.06}, "moves_for_a_longest_of_1": {"H#1": "-0.27 0.16 -0.95", "C#2": "0.03 -0.02 0.07"}, "changes_of_bonds_with_those_moves": {"H#1–C#2": 1.06, "H#1–Mg#3": -0.78}, "direction_of_H#1's_move": "18° from the c axis", "isotopes_in_r²SCAN": [{"change": "D in place of H at H#1", "wavenumber_cm⁻¹": 2337, "shift_cm⁻¹": -863.7, "ratio_of_H's_to_D's": 1.37}, {"change": "¹³C in place of ¹²C at C#2", "wavenumber_cm⁻¹": 3193, "shift_cm⁻¹": -7.7}], "anharmonic_in_r²SCAN": {"fundamental_cm⁻¹": "not given, as the stretch pulls on the neighbours too hard for one coordinate to describe it, which makes its harmonic value rough too", "change_in_C#2–H#1_in_Å_and_energy_in_eV": ["-0.268 2.192", "-0.134 0.413", "0.000 0.000", "0.134 0.255", "0.268 0.824", "0.401 1.526"]}, "by_method_with_96_sites_and_one_k_point_cm⁻¹": {"r²SCAN": 3144, "HSE06": 3158, "RPBE": 2967}, "methods'_range_as_%_of_their_mean": 6.2}, {"r²SCAN_wavenumber_cm⁻¹": 1182, "degeneracy": 1, "lies": "24% above the host's phonon bands", "motion": "H#1 moves across its bond to C#2: a bend, or wag.", "shares_of_its_kinetic_energy": {"H#1": 0.81, "C#2": 0.14, "Mg#3": 0.03}, "moves_for_a_longest_of_1": {"H#1": "-0.80 0.46 0.39", "C#2": "0.09 -0.05 0.07"}, "changes_of_bonds_with_those_moves": {"H#1–C#2": 0.17, "H#1–Mg#3": 0.74}, "direction_of_H#1's_move": "67° from the c axis", "isotopes_in_r²SCAN": [{"change": "D in place of H at H#1", "no_value": "It then mixes with other modes, or no longer counts as local."}, {"change": "¹³C in place of ¹²C at C#2", "wavenumber_cm⁻¹": 1175, "shift_cm⁻¹": -6.4}], "by_method_with_96_sites_and_one_k_point_cm⁻¹": {"r²SCAN": 1231, "HSE06": 1238, "RPBE": 1311}, "methods'_range_as_%_of_their_mean": 6.3}, {"r²SCAN_wavenumber_cm⁻¹": 694, "degeneracy": 1, "lies": "in the gap between the host's phonon bands, from 627 to 740 cm⁻¹", "shares_of_its_kinetic_energy": {"H#1": 0.36, "C#5": 0.1, "C#4": 0.1, "Mg#3": 0.04, "C#6": 0.03}, "moves_for_a_longest_of_1": {"H#1": "0.46 0.89 0.02", "Mg#3": "-0.04 0.05 0.00", "C#4": "0.11 -0.06 0.09", "C#5": "0.11 0.06 -0.08", "C#6": "0.02 -0.07 -0.04"}, "direction_of_H#1's_move": "89° from the c axis", "isotopes_in_r²SCAN": [{"change": "D in place of H at H#1", "no_value": "It then mixes with other modes, or no longer counts as local."}], "note": "In a cell of 96 sites with one k-point it changed its shape, or by over 6%, so its value is less sure, and the methods aren't compared on it."}], "light_atoms_in_r²SCAN": [{"atom": "H#1", "neighbours_Å": {"C#2": 1.081, "Mg#3": 1.738}, "angle_between_them_°": 132, "principal_axes": [{"axis": "-0.26 0.15 -0.95", "force_constant_eV/Å²": 35.7, "own_wavenumber_cm⁻¹": 3102, "quartiles_cm⁻¹": [3200, 3200, 3200]}, {"axis": "0.83 -0.47 -0.30", "force_constant_eV/Å²": 4.4, "own_wavenumber_cm⁻¹": 1090, "quartiles_cm⁻¹": [1180, 1180, 1180]}, {"axis": "0.50 0.87 0.00", "force_constant_eV/Å²": 1.58, "own_wavenumber_cm⁻¹": 654, "quartiles_cm⁻¹": [660, 690, 720]}], "harmonic_zero_point_energy_saved_by_D_meV": 85}], "bonds_by_method_with_96_sites_and_one_k_point_Å": {"H#1–C#2": {"r²SCAN": 1.085, "HSE06": 1.086, "RPBE": 1.099}}, "host_crystal": {"primitive_cell_Å": ["3.0779 0.0000 0.0000", "-1.5390 2.6655 0.0000", "0.0000 0.0000 10.0772"], "supercell_matrices": {"160 sites": [[0, 4, 0], [2, -1, -1], [-5, -2, 0]], "96 sites": [[4, 2, 0], [-2, 2, 0], [1, 2, 1]]}}, "run_times": ["r²SCAN relaxation, force constants and local modes, in VASP, in the small cell (97 atoms): 4,235 s on 16 vCPUs (Intel Xeon).", "r²SCAN relaxation, force constants and local modes, in VASP, in the main cell (161 atoms): 18,302 s on 16 vCPUs (AMD EPYC).", "r²SCAN relaxation and displacements, in VASP, in the small cell (97 atoms): 1,718 s on 16 vCPUs (AMD EPYC).", "HSE06 relaxation and displacements, in VASP, in the small cell (97 atoms): 4,896 s on 32 vCPUs (AMD EPYC).", "PBEsol relaxation and displacements, in VASP, in the small cell (97 atoms): 469 s on 16 vCPUs (AMD EPYC).", "RPBE relaxation and displacements, in VASP, in the small cell (97 atoms): 996 s on 16 vCPUs (AMD EPYC).", "r²SCAN single point at another spin, in VASP, in the small cell (97 atoms): 115 s on 16 vCPUs (AMD EPYC)."]}